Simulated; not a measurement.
{"formula": "SrNiAuSn2", "space_group": "P4/nmm", "property": "orbital make-up of the electronic states", "method": {"name": "r²SCAN, with Löwdin's projections of the states", "program": "our DFT code", "known_error": "In our tests on 61 crystals, our DFT code and VASP agreed within 0.05 eV on a centre and 1 point on a share nine times in ten, but another choice of orbitals often changes a share by 10 to 60% of itself, and typically moves a centre by 0.1 eV, or by 0.3 for an early metal's d and 0.7 for a metal's p."}, "notes": ["Our DFT code projects the states on free atoms' orbitals, made orthogonal by Löwdin's method, and our own script averages over energy, so counts and shares are approximate.", "A shell's centre is the mean energy of the middle 80% of its filled states, over all its element's atoms, and its marks are the means around their 10% and 90% points. Its count includes its share of the bonds, so a formally empty shell has one too.", "Energies are from the Fermi level, and states are counted down to −12 eV, or −17 for Sn 5s and Sn 5p. A shell may have gaps between its marks, so its centre is a mean and needn't be a level. Weight in a distant band can pull a mark far out, and the centre too.", "Densities of states are of both spins, and are converged to about 5%, except beside narrow peaks and in dips. Those at the Fermi level are averaged over about 0.1 eV, so beside a steep edge they take in its tail.", "The rest of the states lies in shells that aren't named, such as most elements' outer s, or in no orbital, as between the atoms. Most metals' empty p shells aren't projected on, so their neighbours' counts and shares take in part of that weight.", "The empty d shell of Sr is projected on for the shares, and not for the counts.", "The d shell of Sr is wide enough to take in part of the neighbours' states, so its weight at the Fermi level can be too high.", "These states are calculated without spin–orbit coupling, which would split Au 5d and Sn 5p."], "structure": {"origin_choice": 2, "cell": {"a": 4.633, "c": 10.482}, "sites": [["Sr", "2c", 0.25, 0.25, 0.2472], ["Ni", "2c", 0.25, 0.25, 0.6106], ["Au", "2a", 0.75, 0.25, 0], ["Sn", "2b", 0.75, 0.25, 0.5], ["Sn", "2c", 0.25, 0.25, 0.8496]], "relaxed_in": "r²SCAN", "starting_structure": "a guess, made by putting other elements into a known structure and scaling its cell"}, "values": {"filled_shells": {"Ni 3d": {"electrons_per_atom": 9.0, "centre_eV": -1.81, "lower_mark_eV": -2.9, "upper_mark_eV": -1.0}, "Au 5d": {"electrons_per_atom": 9.7, "centre_eV": -4.76, "lower_mark_eV": -5.8, "upper_mark_eV": -3.4}, "Sn 5s": {"electrons_per_atom": 1.6, "centre_eV": -7.52, "lower_mark_eV": -9.4, "upper_mark_eV": -2.8}, "Sn 5p": {"electrons_per_atom": 3.2, "centre_eV": -2.78, "lower_mark_eV": -6.0, "upper_mark_eV": -0.5}}, "states_at_the_fermi_level_per_eV_per_atom": 0.42, "mean_states_per_eV_per_atom_in_ranges_from_the_fermi_level": {"−1.5 to 0 eV": 0.69, "−0.3 to 0 eV": 0.45, "0 to 0.3 eV": 0.4, "0 to 1.5 eV": 0.36}, "shares_at_the_fermi_level_percent": {"Sn 5p": 43, "Ni 3d": 20, "Sr 4d": 19, "Au 5d": 5, "Sn 5s": 4, "the rest": 9}, "states_at_the_fermi_level_per_eV_per_atom_of_its_element": {"Sr 4d": 0.4, "Ni 3d": 0.42, "Au 5d": 0.1, "Sn 5s": 0.044, "Sn 5p": 0.44}}, "ground_state": {"method": "r²SCAN", "program": "our DFT code", "energy_above_hull_meV_per_atom": 58, "magnetic_order": "none"}, "notes_on_the_results": {"notes": ["Within 1.5 eV of the Fermi level the density of states, per eV and atom and averaged over about 0.1 eV, is highest (1.04) at the lower end of that range. Within 1.5 eV of the Fermi level it is lowest (0.29) at the upper end of that range."]}, "run_times": {"this_property": ["Our DFT code, r²SCAN single point with density of states, 2 runs (10 atoms, 256 k-points, 1,372-point k-mesh for the density of states): 20 to 22 s each on 16 vCPUs (AMD EPYC).", "Of these, the runs added for the analysis of the shells (methods run: r²SCAN) used 5.3 vCPU-minutes.", "Of these, the runs added for the analysis of the Fermi level (methods run: r²SCAN) used 5.9 vCPU-minutes.", "A calculation may also rest on runs that weren't added for it."]}}